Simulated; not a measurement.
{"formula": "Bi2CmO4Cl", "space_group": "P4/mmm", "property": "effective masses", "method": {"name": "r²SCAN without spin–orbit coupling or phonons, as the bare bands' conductivity masses, averaged over each edge's carriers at 300 K", "program": "The DFT code and BoltzTraP2 26.3.1", "known_error": "We have no test on magnets or on f bands, whose masses depend strongly on the functional."}, "notes": ["A carrier's mass is the harmonic mean over directions.", "The distance to the next band is the least at one k-point, among the states within 0.1 eV of the edge.", "The moments are held in their order, which a real crystal may have lost at 300 K. Another order, even of nearly the same energy, can halve or double a heavy mass.", "Values are capped at 50 mₑ. A heavier mass is only rough, and the interpolation's noise can make it far too light.", "In reality an actinide's 5f bands are much changed by spin–orbit coupling and by correlation, which are left out, so the figures for any edge that is made of them are only a rough guide.", "The remaining notes are on the crystal's structure and ground state.", "Nearly all the compounds of Cm from which the hull is built are copies of like elements' compounds, so a missing competing phase is likelier than usual.", "The ground state's two gaps alone don't show whether spin–orbit coupling has inverted the bands.", "With spin–orbit coupling a gap in r²SCAN is usually too narrow, unless the bands are inverted, so it needn't be nearer the real one than the gap without.", "r²SCAN can choose the wrong magnetic order, or give one to a crystal that really has none."], "caution": "Some of these results are doubtful; see the notes after them.", "structure": {"cell": {"a": 3.912, "c": 9.087}, "sites": [["Bi", "2g", 0, 0, 0.2807], ["Cm", "1c", 0.5, 0.5, 0], ["O", "4i", 0, 0.5, 0.161], ["Cl", "1d", 0.5, 0.5, 0.5]], "relaxed_in": "r²SCAN", "starting_structure": "a guess, made by putting other elements into another crystal's structure, with its cell estimated from like compounds, by learned potentials and a fit to DFT's volumes"}, "values": {"electron_mass_mₑ": 0.3, "electron_masses_by_direction_mₑ": {"in the ab plane": 0.25, "along c": 0.51}, "electron_density_of_states_mass_mₑ": 0.31, "effective_density_of_conduction_states_at_300_K_per_cm3": 4.3e+18, "distance_to_the_next_conduction_band_of_its_spin_eV": 2.25, "hole_mass_mₑ": 2.1, "hole_masses_by_direction_mₑ": {"in the ab plane": 1.4, "along c": "over 50"}, "hole_density_of_states_mass_mₑ": 3.3, "effective_density_of_valence_states_at_300_K_per_cm3": 1.5e+20, "distance_to_the_next_valence_band_of_its_spin_eV": 0.68}, "ground_state": {"method": "r²SCAN", "program": "dft", "energy_above_hull_meV_per_atom": 0, "magnetic_order": "antiferromagnetic"}, "notes_on_the_results": {"notes": ["Spin–orbit coupling, which is left out, takes much of r²SCAN's gap, so the real masses may be far from these, and even several times lighter.", "Holes: 1.37 mₑ in the ab plane and 2200 along c, with a harmonic mean of 2.06. Their density-of-states mass, with all bands and valleys, is 3.26 mₑ. At the edge's own wavevector, the next band of its spin lies 0.79 eV lower. Among the states within 0.1 eV of the edge, that vertical distance falls to about 0.68 eV.", "The gap of these bands, 0.50 eV, is well under HSE06's, 1.65, so a light band's mass is probably too light.", "The magnetic cell is twice as large as the crystal's primitive cell. That folds the bands, so the next band can be the same one, brought from another wavevector.", "The remaining notes are on the crystal's structure and ground state.", "In r²SCAN, a gap as narrow as this crystal's is often half the real one, or less."]}, "run_times": {"this_property": ["r²SCAN single point with band energies, 6 runs (16 atoms, 128 k-points, spin-polarised): from 35 s (bands at 30 k-points) to 85 s (bands at 320 k-points) on 16 vCPUs (Intel Xeon), summing to 5.6 min.", "r²SCAN single point with band energies (16 atoms, 128 k-points, bands at 1 k-point, spin-polarised): 65 s on 4 vCPUs (Intel Xeon).", "BoltzTraP2, band interpolation and Boltzmann transport (16 atoms, 4 bands, 201 irreducible k-points): 6 s on 4 vCPUs (AMD EPYC).", "Together these used 94 vCPU-minutes."]}}